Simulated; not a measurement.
{"formula": "Rb4NaAt5", "space_group": "R-3m", "property": "orbital make-up of the electronic states", "method": {"name": "r²SCAN+rVV10, with Löwdin's projections of the states", "program": "our DFT code", "known_error": "In our tests on 61 crystals, our DFT code and VASP agreed within 0.05 eV on a centre and 1 point on a share nine times in ten, but another choice of orbitals often changes a share by 10 to 60% of itself, and typically moves a centre by 0.1 eV, or by 0.3 for an early metal's d and 0.7 for a metal's p."}, "notes": ["Our DFT code projects the states on free atoms' orbitals, made orthogonal by Löwdin's method, and our own script averages over energy, so counts and shares are approximate.", "A shell's centre is the mean energy of the middle 80% of its filled states, over all its element's atoms, and its marks are the means around their 10% and 90% points. Its count includes its share of the bonds, so a formally empty shell has one too.", "Energies are from the valence-band top, and states are counted down to −17 eV. A shell may have gaps between its marks, so its centre is a mean and needn't be a level. Weight in a distant band can pull a mark far out, and the centre too.", "The shares of the highest filled and the lowest empty state are means over any states that are degenerate with them. Those within 0.3 eV can differ, since a flatter band nearby can outweigh that state.", "These states are calculated without spin–orbit coupling, which would split At 6p and Rb 4p.", "The remaining notes are on the crystal's structure and ground state.", "Nearly all the compounds of At from which the hull is built are copies of like elements' compounds, so a missing competing phase is likelier than usual.", "Spin–orbit coupling, left out unless a result names it, is strong in At. In our r²SCAN tests it raised four astatides' formation energies by 0.2 eV per At atom, lowered KAtF₄'s by as much, and narrowed the astatides' gaps by up to 0.9 eV.", "The gap in r²SCAN+rVV10 is typically 20 to 30% too narrow, by our tests.", "With spin–orbit coupling a gap in r²SCAN+rVV10 is usually too narrow, so it needn't be nearer the real one than the gap without."], "caution": "Some of these results are doubtful; see the notes after them.", "structure": {"cell": {"a": 5.119, "c": 64.138}, "sites": [["Rb", "6c", 0, 0, 0.2016], ["Rb", "6c", 0, 0, 0.3951], ["Na", "3a", 0, 0, 0], ["At", "3b", 0, 0, 0.5], ["At", "6c", 0, 0, 0.0967], ["At", "6c", 0, 0, 0.3067]], "relaxed_in": "r²SCAN+rVV10", "starting_structure": "a guess, made by putting other elements into another crystal's structure, with its cell estimated from like compounds, by learned potentials and a fit to DFT's volumes"}, "values": {"filled_shells": {"Rb 4p": {"electrons_per_atom": 6.0, "centre_eV": -9.9, "lower_mark_eV": -9.9, "upper_mark_eV": -9.8}, "At 6p": {"electrons_per_atom": 5.7, "centre_eV": -0.63, "lower_mark_eV": -1.3, "upper_mark_eV": -0.2}}, "shares_within_0.3_eV_of_the_valence_band_top_percent": {"At 6p": 98, "the rest": 2}, "shares_within_0.3_eV_of_the_conduction_band_bottom_percent": {"At 6p": 3, "the rest": 97}, "shares_of_the_highest_filled_state_percent": {"At 6p": 98, "the rest": 2}, "shares_of_the_lowest_empty_state_percent": {"the rest": 100}}, "ground_state": {"method": "r²SCAN+rVV10", "program": "our DFT code", "energy_above_hull_meV_per_atom": 12, "magnetic_order": "none"}, "notes_on_the_results": {"notes": ["The highest energy at which Rb 4p holds most of the states is −9.79 eV, and the next band begins 8.15 eV above that.", "The rest of the states lies in shells that aren't named, such as most elements' outer s, or in no orbital, as between the atoms. At the conduction-band bottom it is so large that the named shells are a poor description. Most metals' empty p shells aren't projected on, so their neighbours' counts and shares take in part of that weight."]}, "run_times": {"this_property": ["Our DFT code, r²SCAN+rVV10 single point with density of states (10 atoms, 6×6×6 k-mesh, 13×13×13 k-mesh for the density of states): 38 s on 16 vCPUs (AMD EPYC)."]}}